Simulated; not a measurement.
{"reaction": "TiCpCl2F + HF → TiCpClF2 + HCl", "what": "Protolysis in the gas: the F of HF takes the place of Cl on Ti, and that leaves with its H.", "abbreviations": {"Cp": "cyclopentadienyl, C5H5"}, "about": "One reaction of two uncharged molecules in the gas. The first is a precursor for atomic layer or chemical vapour deposition, a fragment of one or the product of its earlier exchanges, and the other a co-reactant, etchant, by-product or radical that it may meet. Such reactions run where doses overlap, and are only analogues of those on a surface. The reaction was listed by rule, so the same pair may react faster in another way, and its molecules may never have been made. Each is taken as a monomer, though some, such as BH3 and many of Al's, dimerise. Formulas show which atoms are joined, and no multiple bonds.", "method": {"program": "PySCF 2.15.1, in Gaussian basis sets with density fitting. Elements beyond Kr have scalar-relativistic core potentials, and lighter ones no relativity.", "search": "The learned potential OrbMol-v2 searched each molecule's shapes, conformers and spins. It sought the path from random guesses with the bonds half made, and by drawing the free molecules together, and followed each saddle down on both sides. Isomers of one complex are taken to interconvert freely.", "structures": "The lowest few forms of each molecule and the lowest path's saddles were relaxed in ωB97X-D3(BJ), in def2-TZVP with def2-SVP on C and H. So were that path's intermediates, and the reactants' complex and the deepest one where the potential binds them by over 34 kJ/mol, in one whole spin. That functional also gave the harmonic vibrations (by finite differences), the dipoles, the Mayer bond orders and the Hirshfeld charges, whose free atoms are spherical, spin-restricted Hartree–Fock ones.", "energies": "Single points on those structures in def2-TZVPD, with no counterpoise correction. ωB97M-V is the main method, and each molecule has the spin that is lowest in it. Open shells are unrestricted, and so is a singlet saddle, pair's complex or molecule with a partly filled d shell, where ωB97X-D3(BJ) finds that lower. Those states were tested for stability only in that functional, from which the others start. The d⁰ molecules of Cr, Ru and Os were tested too, unless a doubt says otherwise, but are taken as open shells only where all four functionals prefer that by 8 kJ/mol or more, since exact exchange favours it. Other singlet molecules are restricted and untested. r²SCAN has no exact exchange, and usually puts barriers too low. Spin–orbit coupling is left out, but for the levels of free O, OH and halogen atoms, which are from separate first-order PBE0 runs in our DFT code.", "CCSD(T)": "On restricted Hartree–Fock orbitals with a frozen core, in def2-TZVPP, plus MP2's change on going to def2-QZVPP. It isn't extrapolated to a complete basis. Transition metals' outer s and p shells, and the d shells of Ga to Br and In to I, are correlated in these valence bases with no counterpoise correction, which overbinds their saddles and complexes (by up to 26 kJ/mol, or 39%, in a few tests in MP2).", "thermal_terms": "Ideal gases at 1 bar, of rigid rotors with unscaled harmonic vibrations, each in one conformer. The entropy of modes under about 100 cm⁻¹ is damped by Grimme's formula. All the methods share these terms.", "rates": "Transition-state theory from the free reactants over each saddle, with Eckart's tunnelling. That is in series with their meeting, as hard spheres 5 Å across, and with the products' parting, by detailed balance with such a meeting (or for a single product, with its falling apart at kT/h). They're forward rates, in the limit of high pressure, with any complex in a steady state. An error of 10 kJ/mol changes one eightfold at 300 °C. The shared entropies' error can be tenfold too, and isn't in the spread."}, "known_errors": ["Against measurements on small molecules, ωB97M-V missed three of our five marks. Its reaction enthalpies are off by 7 kJ/mol on average (8%) in 27 cases with no transition metal, which passed, and by 20 (24%) in 14 with one, which missed. Its 16 rates of abstraction are off threefold on average, which passed. Its 12 other rates are off twentyfold, and their changes between like cases by 106%, which missed. The worst are its only two of transition metals: Ti(NMe2)4 with NH3 is ten million times too slow, for no known reason, and Fe(CO)4 with H2, which changes spin, 20,000 times too fast. Its 20 activation energies are off by 7 kJ/mol (42%), which missed. In that order CCSD(T), which lacks that Ti case, is off by 6%, 16%, elevenfold, eightfold and 21%. Four more cases have no calculated rate. Nearly all the rates are of silanes and germanes, and none is of Mo, W, Ru, Rh or Ir, nor of an exchange between centres, a silylation, an addition to an oxo or a transfer of O.", "In 47 random cases with a rate, most of them small, a separate search from other random starts gave one over ten times higher in 1 (2%), by 300,000 times, and over ten times lower in 2.", "DFT refines only the potential's lowest saddle for a stage, unless that fails. "], "molecules": {"TiCpCl2F": {"spin": "singlet", "reacting_bonds": ["Ti–Cl 2.21 Å, order 1.11"], "dipole_D": 4.62, "symmetry_number": 1}, "HF": {"spin": "singlet", "reacting_bonds": ["H–F 0.93 Å, order 0.97"], "dipole_D": 1.9, "symmetry_number": 1}, "TiCpClF2": {"spin": "singlet", "reacting_bonds": ["Ti–F 1.77 Å, order 0.97"], "dipole_D": 4.34, "symmetry_number": 1}, "HCl": {"spin": "singlet", "reacting_bonds": ["H–Cl 1.28 Å, order 0.99"], "dipole_D": 1.26, "symmetry_number": 1}}, "reaction_enthalpy_at_298_K_kJ_mol": {"ωB97M-V": -20.7, "PW6B95-D3(BJ)": -14.8, "PBE0-D3(BJ)": -13.1, "r²SCAN-D4": -22.2, "CCSD(T)": -10.3, "range": "11.9 kJ/mol, 73% of their mean size", "signs": "agree"}, "of_which_zero_point_kJ_mol": -4.5, "reaction_entropy_at_298_K_J_mol_K": 0.2, "ωB97M-V_reaction_free_energy_at_1_bar_kJ_mol": {"100 °C": -20.9, "200 °C": -20.9, "300 °C": -21.0, "400 °C": -21.1}, "paths": [{"whole_spin": "singlet", "tries": 176, "path": "The lowest found. A lower one may exist.", "stages": [{"saddle_between": "the reactants' complex and the products' complex, by descents on the potential, whose saddle is like this one", "imaginary_mode_cm-1": "418i", "enthalpy_over_the_free_reactants_at_298_K_kJ_mol": {"ωB97M-V": 23.8, "PW6B95-D3(BJ)": 25.5, "PBE0-D3(BJ)": 23.5, "r²SCAN-D4": 9.2, "CCSD(T)": 31.9, "range": "22.7 kJ/mol, 100% of their mean size", "signs": "agree"}, "of_which_zero_point_kJ_mol": -2.8, "entropy_at_298_K_J_mol_K": -150.8, "parting": ["Ti–Cl 2.68 Å, order 0.52", "H–F 1.22 Å, order 0.35"], "forming": ["Ti–F 2.00 Å, order 0.55", "H–Cl 1.47 Å, order 0.57"], "charge_on_the_first_reactants_atoms_e": 0.07, "structure_Å": "Ti 0.00 0.00 0.00; C 0.30 2.32 0.13; H 1.01 2.77 -0.56; C -1.07 2.05 -0.14; H -1.59 2.31 -1.06; C -1.61 1.36 0.97; H -2.62 0.96 1.04; C -0.58 1.18 1.91; H -0.65 0.62 2.85; C 0.60 1.77 1.39; H 1.59 1.74 1.86; Cl -0.33 0.00 -2.21; Cl 1.43 -1.41 1.77; F -1.17 -1.27 0.33; F 1.95 -0.10 -0.40; H 2.07 -0.77 0.61"}]}], "rates": {"°C": [100, 200, 300, 400], "log10_rate_constant_cm3_per_molecule_and_s": {"ωB97M-V": [-17.6, -16.7, -16.1, -15.7], "PW6B95-D3(BJ)": [-17.8, -16.9, -16.3, -15.9], "PBE0-D3(BJ)": [-17.5, -16.7, -16.1, -15.7], "r²SCAN-D4": [-15.5, -15.1, -14.8, -14.6], "CCSD(T)": [-18.7, -17.6, -16.9, -16.3], "range": [3.2, 2.5, 2.1, 1.7]}, "ωB97M-V_log10_chance_per_collision": [-8.3, -7.5, -7.0, -6.6], "ωB97M-V_limited_at_300_°C_by": "a saddle", "ωB97M-V_tunnelling_factor_at_the_highest_saddle": [1.1, 1.1, 1.1, 1.0]}, "run_times": ["search over shapes, conformers and spins, with the learned potential OrbMol-v2, 4 runs (2 to 14 atoms): 10 to 56 s each on 4 vCPUs (AMD EPYC).", "ωB97X-D3(BJ) relaxations and vibrations, and single points in four functionals, in PySCF, 2 runs (14 atoms): 884 to 1,483 s each on 8 vCPUs (AMD EPYC).", "ωB97X-D3(BJ) relaxations and vibrations, and single points in four functionals, in PySCF, 2 runs (2 atoms): 8 to 10 s each on 4 vCPUs (AMD EPYC).", "search for a reaction's path, with the learned potential OrbMol-v2, 2 runs (16 atoms): 539 to 615 s each on 16 vCPUs (AMD EPYC).", "ωB97X-D3(BJ) saddle search and vibrations, and single points in four functionals, in PySCF (16 atoms): 999 s on 8 vCPUs (AMD EPYC).", "CCSD(T) in a triple-zeta basis, and MP2 in that and a quadruple-zeta one, in PySCF, 3 runs (14 to 16 atoms): 4,126 to 7,137 s each on 32 vCPUs (AMD EPYC, Intel Xeon).", "CCSD(T) in a triple-zeta basis, and MP2 in that and a quadruple-zeta one, in PySCF, 2 runs (2 atoms): 4 s each on 4 vCPUs (AMD EPYC)."]}